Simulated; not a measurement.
{"material": "P6₃/mmc InGaO₃(11-20) on Pm-3m SrZrO₃(100)", "family": "junctions of semiconductors and insulators", "design": {"substrate": "SrZrO3 Pm-3m", "film": "InGaO3", "fit": 1}, "method": "One abrupt interface between two stoichiometric slabs in vacuum, at 0 K, with the film strained to the substrate. Indices are on the axes of each space group's standard setting. Each crystal was relaxed beforehand in r²SCAN+rVV10 in VASP. The learned potential PET-MAD ranked its faces and endings, and with D3 chose the arrangement, and but for magnetic metals and some other magnets set the film's thinning and inner displacements and each slab's far face, which DFT holds as they are. r²SCAN+rVV10 in our DFT code (PAW, 480 eV, dipole correction) relaxed up to 6 Å on each side of the interface, and the same atoms of each slab alone, for up to three pairs of endings. The values are those of the pair with the highest work of separation less the cost of its two cuts, which is the potential's less what the bare slabs gain in DFT. Band edges are those of the unstrained bulk crystals in HSE06, plus any spin–orbit shift from r²SCAN in VASP, lined up by the atoms' potentials in each slab's middle, and followed to the interface along any field there.", "check_against_measurements": {"summary": "The valence offsets were compared with published measurements on 103 pairs, whatever face was measured, and the conduction offsets on 40, many of them derived from measured gaps. They were 0.91 and 0.93 eV off (root mean square). Half of the valence offsets were within 0.38 eV, but 19 missed by over 1 eV, and the worst by 3.9 eV. Sorted afterwards, those with a face that is said to be made neutral by a partly filled plane, or with a warning of a field, did no better than predicting no change, and those with a gap of over 6 eV were about 1.2 eV off. The work and the dipole are unchecked. About a fifth of the library was added after this comparison: most of its magnets, ordered alloys and semimetals, every crystal of over 24 atoms, and those with Pr, Nd or a noble gas.", "properties": {"valence offset": {"bar": "missed, with a mean error in a change of 0.92 eV, against a bar of 0.35 and 1.76 for predicting no change", "least_change_taken_as_resolved": "0.95 eV"}, "conduction offset": {"bar": "missed, with a mean error in a change of 0.70 eV, against a bar of 0.35 and 1.42 for predicting no change", "least_change_taken_as_resolved": "0.95 eV"}}}, "warnings": ["Nothing tests how far the two crystals would react in time, or whether this interface could be grown. Other faces, endings or oxygen contents can give very different values."], "substrate": {"formula": "SrZrO3", "space_group": "Pm-3m", "lattice_lengths_A": [4.14, 4.14, 4.14], "face": "(100)", "cells_in_the_ending": 1, "outer_planes_before_relaxing": "SrO, ZrO₂ at 2.1 Å", "on_the_relaxed_bare_face": "each element's outermost atom lies at a depth of 0.0 Å for O, 0.2 Å for Sr and 2.0 Å for Zr", "hse06_gap_eV": 4.85, "r2scan_rvv10_gap_without_spin_orbit_coupling_eV": 3.9, "spin_orbit_coupling_included": true, "bare_ionisation_energy_eV": 5.09, "bare_electron_affinity_eV": 0.24}, "film": {"formula": "InGaO3", "space_group": "P6_3/mmc", "lattice_lengths_A": [3.322, 3.322, 12.027], "face": "(11-20)", "cells_in_the_ending": 1, "outer_planes_before_relaxing": "In₂Ga₂O₆, In₂Ga₂O₆ at 1.7 Å", "on_the_relaxed_bare_face": "each element's outermost atom lies at a depth of 0.0 Å for O, 0.2 Å for In and 0.3 Å for Ga", "note": "The lattice lengths are the unstrained crystal's, and the bare levels the strained film's.", "hse06_gap_eV": 3.3, "r2scan_rvv10_gap_without_spin_orbit_coupling_eV": 2.19, "spin_orbit_coupling_included": true, "bare_ionisation_energy_eV": 7.22, "bare_electron_affinity_eV": 3.92}, "fit": "1 cell of InGaO₃(11-20) on 4 of SrZrO₃(100), with [1-100] along [011], in 68.6 Å² and 210 atoms; the film is strained by +1.8% and −2.6% in the plane and +0.6% along its normal", "values": {"valence_offset_eV": 0.48, "conduction_offset_eV": -1.07, "work_of_separation_J_per_m2": 2.18, "shortest_distance_across_A": 2.0, "interface_dipole_eV": 2.61, "alignment": "straddling (type I), with the lower conduction edge in InGaO₃ and the higher valence edge in InGaO₃"}, "standard_errors": {}, "definitions": {"valence_offset_eV": "The film's valence edge less the substrate's.", "conduction_offset_eV": "The film's conduction edge less the substrate's.", "work_of_separation_J_per_m2": "The energy to part the interface into two relaxed slabs, with the film still strained.", "shortest_distance_across_A": "The shortest distance between an atom of the substrate and one of the film.", "interface_dipole_eV": "How far joining raises the film's levels against the substrate's, from where a common vacuum level puts them."}, "search": ["the learned potential PET-MAD, with D3's dispersion, relaxed 32 placings of 2 pairs of endings, and has a work of separation of 2.21 J/m² for this one", "SrZrO₃ ends, before relaxing and in one cell of its face, in SrO, ZrO₂ at 2.1 Å", "InGaO₃ ends, before relaxing and in one cell of its face, in In₂Ga₂O₆, In₂Ga₂O₆ at 1.7 Å"], "other_endings": ["in the same DFT with SrZrO₃ ending in ZrO₂, SrO at 2.1 Å, which ranks 0.19 J/m² behind: valence offset −0.55 eV, conduction offset −2.10 eV, dipole +0.75 eV and work of separation 2.03 J/m², with a bare ionisation energy of 5.91 eV for SrZrO₃ and Ga–O nearest across (its joined cell's furthest atom, of O, moved 1.00 Å; less sure, for the start of a reaction or of mixing)"], "bonding": "shortest distance across 2.00 Å (Ga–O, the film's atom first); contacts within 1.17 times their covalent radii and 0.7 Å of both atoms' shortest: Ga–O 2.9 per nm² at 2.00–2.01 Å, In–O 2.9 per nm² at 2.11 Å, O–Sr 8.8 per nm² at 2.36–2.52 Å", "structure": {"cell_A": [[4.14, 4.14, 0.0], [-8.28, 8.28, 0.0], [0.0, 0.0, 50.4]], "symbols": "Zr O O Sr O Zr O O Sr O Zr O O Sr O Zr O O Sr O Zr O O Sr O Zr O O Sr O Zr O O Sr O Zr O O Sr O Zr O O Sr O Zr O O Sr O Zr O O Sr O Zr O O Sr O Zr O O Sr O Zr O O Sr O Zr O O Sr O Zr O O Sr O Zr O O Sr O Zr O O Sr O Zr O O Sr O Zr O O Sr O In In Ga Ga O O O O O O In In Ga Ga O O O O O O In In Ga Ga O O O O O O In In Ga Ga O O O O O O In In Ga Ga O O O O O O In In Ga Ga O O O O O O In In Ga Ga O O O O O O In In Ga Ga O O O O O O In In Ga Ga O O O O O O In In Ga Ga O O O O O O In In Ga Ga O O O O O O", "substrate_atoms": 100, "positions_from_the_learned_potential_A": [[-2.07, 6.2, 6.62], [-4.14, 6.2, 6.63], [-2.06, 4.14, 6.63], [-0.01, 8.27, 8.45], [-2.06, 6.21, 8.57], [-2.07, 6.21, 10.66], [-4.14, 6.21, 10.66], [-2.06, 4.14, 10.66], [-4.14, 4.14, 12.71], [-2.07, 6.21, 12.71], [-2.07, 6.21, 14.78], [-4.14, 6.21, 14.78], [-2.07, 4.14, 14.78], [-4.14, 4.14, 16.85], [-2.07, 6.21, 16.85], [-2.07, 6.21, 18.92], [-4.14, 6.21, 18.92], [-2.07, 4.14, 18.92], [-0.13, 8.32, 20.97], [-2.03, 6.36, 20.98], [-2.05, 6.15, 23.05], [-4.19, 6.51, 22.94], [-2.5, 4.13, 22.82], [-4.16, 4.19, 25.03], [-2.36, 6.14, 25.06], [-2.07, 10.34, 6.62], [-4.14, 10.34, 6.63], [-2.06, 8.28, 6.63], [-4.15, 8.27, 8.45], [-6.2, 6.21, 8.57], [-2.07, 10.35, 10.66], [-4.14, 10.35, 10.66], [-2.06, 8.28, 10.66], [-4.14, 8.28, 12.71], [-2.07, 10.35, 12.71], [-2.07, 10.35, 14.78], [-4.14, 10.35, 14.78], [-2.07, 8.28, 14.78], [-4.14, 8.28, 16.85], [-2.07, 10.35, 16.85], [-2.07, 10.35, 18.92], [-4.14, 10.35, 18.92], [-2.07, 8.28, 18.92], [-4.05, 8.22, 20.92], [-2.05, 10.21, 20.98], [-2.11, 10.34, 23.06], [-4.16, 9.86, 22.88], [-1.78, 8.25, 23.1], [-4.04, 8.15, 24.81], [-2.26, 10.36, 25.16], [-6.21, 10.34, 6.62], [0.0, 2.06, 6.63], [-6.2, 8.28, 6.63], [4.13, 4.13, 8.45], [-6.2, 10.35, 8.57], [-6.21, 10.35, 10.66], [0.0, 2.07, 10.66], [-6.2, 8.28, 10.66], [0.0, 0.0, 12.71], [2.07, 2.07, 12.71], [2.07, 2.07, 14.78], [0.0, 2.07, 14.78], [-6.21, 8.28, 14.78], [0.0, 0.0, 16.85], [2.07, 2.07, 16.85], [2.07, 2.07, 18.92], [0.0, 2.07, 18.92], [-6.21, 8.28, 18.92], [4.04, 4.17, 20.96], [2.07, 2.27, 20.97], [-6.16, 10.32, 23.01], [0.01, 2.47, 22.94], [-6.64, 8.26, 22.92], [0.1, 0.14, 25.05], [-6.21, 10.26, 25.05], [2.07, 6.2, 6.62], [0.0, 6.2, 6.63], [2.08, 4.14, 6.63], [-0.01, 4.13, 8.45], [-2.06, 2.07, 8.57], [2.07, 6.21, 10.66], [0.0, 6.21, 10.66], [2.08, 4.14, 10.66], [0.0, 4.14, 12.71], [2.07, 6.21, 12.71], [2.07, 6.21, 14.78], [0.0, 6.21, 14.78], [2.07, 4.14, 14.78], [0.0, 4.14, 16.85], [2.07, 6.21, 16.85], [2.07, 6.21, 18.92], [0.0, 6.21, 18.92], [2.07, 4.14, 18.92], [0.11, 4.17, 20.95], [2.06, 6.0, 21.0], [-2.03, 2.13, 23.09], [0.0, 5.81, 23.11], [2.44, 4.15, 23.2], [0.36, 4.06, 24.88], [-1.98, 2.31, 25.17], [-1.92, 6.11, 43.57], [-6.11, 10.21, 43.57], [-1.24, 3.1, 43.5], [-3.1, 9.52, 43.5], [-0.2, 4.65, 43.65], [-4.64, 8.48, 43.66], [-2.78, 4.17, 43.78], [-1.76, 8.22, 43.76], [-4.17, 11.06, 43.78], [0.06, 1.76, 43.76], [-4.33, 4.34, 42.16], [3.95, 4.33, 42.16], [0.66, 5.03, 42.03], [-5.02, 7.62, 42.03], [-2.03, 2.15, 42.04], [-2.15, 10.31, 42.04], [-0.67, 6.43, 41.86], [-3.56, 6.34, 42.13], [-6.43, 8.95, 41.86], [1.95, 3.57, 42.12], [-2.22, 6.39, 40.35], [1.9, 2.22, 40.35], [-1.48, 2.92, 40.34], [-2.91, 9.77, 40.34], [-0.05, 4.24, 40.39], [-4.24, 8.33, 40.39], [-2.84, 4.28, 40.42], [-1.53, 8.44, 40.34], [-4.27, 11.12, 40.42], [-0.16, 1.53, 40.34], [-4.26, 4.27, 38.71], [-0.12, 0.12, 38.7], [0.57, 4.95, 38.7], [-4.95, 7.72, 38.71], [1.94, 6.33, 38.7], [-6.32, 6.34, 38.71], [-0.78, 6.33, 38.71], [-3.6, 6.34, 38.71], [-6.31, 9.08, 38.71], [1.93, 3.59, 38.7], [-2.19, 6.34, 37.03], [1.95, 2.19, 37.03], [-1.5, 2.88, 37.03], [-2.88, 9.79, 37.04], [-0.13, 4.26, 37.03], [-4.25, 8.41, 37.04], [-2.85, 4.26, 37.04], [-1.53, 8.41, 37.03], [-4.24, 11.15, 37.03], [-0.14, 1.52, 37.03], [-4.26, 4.27, 35.36], [-0.12, 0.12, 35.36], [0.57, 4.95, 35.36], [-4.95, 7.72, 35.36], [1.94, 6.33, 35.36], [-6.32, 6.34, 35.36], [-0.78, 6.33, 35.36], [-3.6, 6.34, 35.36], [-6.31, 9.08, 35.36], [1.93, 3.59, 35.36], [-2.19, 6.34, 33.69], [1.95, 2.19, 33.69], [-1.5, 2.88, 33.69], [-2.88, 9.79, 33.69], [-0.13, 4.26, 33.69], [-4.25, 8.41, 33.69], [-2.85, 4.26, 33.69], [-1.53, 8.41, 33.69], [-4.24, 11.15, 33.69], [-0.14, 1.52, 33.69], [-4.26, 4.27, 32.02], [-0.12, 0.12, 32.02], [0.57, 4.95, 32.02], [-4.95, 7.72, 32.02], [1.94, 6.33, 32.02], [-6.32, 6.34, 32.02], [-0.78, 6.33, 32.02], [-3.6, 6.34, 32.02], [-6.31, 9.08, 32.02], [1.93, 3.59, 32.02], [-2.2, 6.35, 30.38], [1.93, 2.21, 30.37], [-1.52, 2.9, 30.36], [-2.89, 9.81, 30.36], [-0.11, 4.23, 30.36], [-4.22, 8.4, 30.37], [-2.87, 4.26, 30.31], [-1.54, 8.44, 30.39], [-4.25, 11.16, 30.3], [-0.15, 1.55, 30.4], [-0.25, 8.5, 28.66], [-0.22, 0.26, 28.66], [0.56, 4.93, 28.71], [-4.91, 7.72, 28.71], [2.05, 6.17, 28.7], [-6.17, 6.24, 28.69], [-0.7, 6.38, 28.82], [-3.53, 6.38, 28.61], [-6.37, 8.97, 28.83], [1.9, 3.53, 28.6], [-1.99, 6.09, 27.15], [-6.05, 10.24, 27.17], [-1.52, 2.85, 27.05], [-2.82, 9.83, 27.04], [-0.36, 4.46, 27.09], [-4.41, 8.65, 27.11], [-2.95, 4.12, 27.09], [-1.65, 8.29, 26.93], [-4.13, 11.25, 27.05], [0.01, 1.69, 26.99]], "relaxed_positions_A": [[-2.07, 6.2, 6.62], [-4.14, 6.2, 6.63], [-2.06, 4.14, 6.63], [-0.01, 8.27, 8.45], [-2.06, 6.21, 8.57], [-2.07, 6.21, 10.66], [-4.14, 6.21, 10.66], [-2.06, 4.14, 10.66], [-4.14, 4.14, 12.71], [-2.07, 6.21, 12.71], [-2.07, 6.21, 14.78], [-4.14, 6.21, 14.78], [-2.07, 4.14, 14.78], [-4.14, 4.14, 16.85], [-2.07, 6.21, 16.85], [-2.07, 6.21, 18.92], [-4.14, 6.21, 18.92], [-2.07, 4.14, 18.92], [-0.11, 8.31, 20.97], [-2.02, 6.33, 20.99], [-2.06, 6.15, 23.05], [-4.19, 6.51, 22.93], [-2.5, 4.12, 22.85], [-4.14, 4.16, 25.02], [-2.38, 6.14, 25.08], [-2.07, 10.34, 6.62], [-4.14, 10.34, 6.63], [-2.06, 8.28, 6.63], [-4.15, 8.27, 8.45], [-6.2, 6.21, 8.57], [-2.07, 10.35, 10.66], [-4.14, 10.35, 10.66], [-2.06, 8.28, 10.66], [-4.14, 8.28, 12.71], [-2.07, 10.35, 12.71], [-2.07, 10.35, 14.78], [-4.14, 10.35, 14.78], [-2.07, 8.28, 14.78], [-4.14, 8.28, 16.85], [-2.07, 10.35, 16.85], [-2.07, 10.35, 18.92], [-4.14, 10.35, 18.92], [-2.07, 8.28, 18.92], [-4.05, 8.24, 20.92], [-2.09, 10.22, 20.99], [-2.11, 10.33, 23.06], [-4.16, 9.86, 22.92], [-1.77, 8.25, 23.11], [-4.08, 8.14, 24.82], [-2.24, 10.38, 25.18], [-6.21, 10.34, 6.62], [0.0, 2.06, 6.63], [-6.2, 8.28, 6.63], [4.13, 4.13, 8.45], [-6.2, 10.35, 8.57], [-6.21, 10.35, 10.66], [0.0, 2.07, 10.66], [-6.2, 8.28, 10.66], [0.0, 0.0, 12.71], [2.07, 2.07, 12.71], [2.07, 2.07, 14.78], [0.0, 2.07, 14.78], [-6.21, 8.28, 14.78], [0.0, 0.0, 16.85], [2.07, 2.07, 16.85], [2.07, 2.07, 18.92], [0.0, 2.07, 18.92], [-6.21, 8.28, 18.92], [4.05, 4.15, 20.95], [2.08, 2.25, 20.98], [-6.16, 10.31, 23.01], [0.01, 2.46, 22.96], [-6.63, 8.26, 22.95], [0.1, 0.13, 25.05], [-6.21, 10.28, 25.07], [2.07, 6.2, 6.62], [0.0, 6.2, 6.63], [2.08, 4.14, 6.63], [-0.01, 4.13, 8.45], [-2.06, 2.07, 8.57], [2.07, 6.21, 10.66], [0.0, 6.21, 10.66], [2.08, 4.14, 10.66], [0.0, 4.14, 12.71], [2.07, 6.21, 12.71], [2.07, 6.21, 14.78], [0.0, 6.21, 14.78], [2.07, 4.14, 14.78], [0.0, 4.14, 16.85], [2.07, 6.21, 16.85], [2.07, 6.21, 18.92], [0.0, 6.21, 18.92], [2.07, 4.14, 18.92], [0.09, 4.17, 20.94], [2.05, 6.04, 21.01], [-2.03, 2.13, 23.08], [-0.0, 5.81, 23.13], [2.43, 4.15, 23.19], [0.36, 4.07, 24.88], [-2.0, 2.29, 25.19], [-1.92, 6.11, 43.58], [-6.1, 10.21, 43.58], [-1.23, 3.1, 43.5], [-3.09, 9.52, 43.51], [-0.19, 4.65, 43.66], [-4.64, 8.48, 43.67], [-2.77, 4.18, 43.79], [-1.75, 8.22, 43.77], [-4.17, 11.06, 43.79], [0.07, 1.76, 43.77], [-4.32, 4.34, 42.17], [3.95, 4.33, 42.17], [0.67, 5.03, 42.04], [-5.01, 7.62, 42.04], [-2.02, 2.15, 42.04], [-2.14, 10.31, 42.05], [-0.66, 6.43, 41.87], [-3.56, 6.34, 42.14], [-6.42, 8.95, 41.87], [1.95, 3.57, 42.13], [-2.21, 6.39, 40.36], [1.91, 2.22, 40.36], [-1.48, 2.92, 40.34], [-2.91, 9.77, 40.35], [-0.04, 4.24, 40.4], [-4.23, 8.34, 40.4], [-2.83, 4.28, 40.43], [-1.52, 8.45, 40.35], [-4.27, 11.12, 40.43], [-0.15, 1.53, 40.35], [-4.25, 4.27, 38.72], [-0.11, 0.13, 38.71], [0.57, 4.95, 38.71], [-4.94, 7.72, 38.72], [1.95, 6.33, 38.71], [-6.32, 6.34, 38.72], [-0.78, 6.33, 38.72], [-3.59, 6.34, 38.71], [-6.3, 9.08, 38.72], [1.93, 3.59, 38.71], [-2.18, 6.34, 37.04], [1.96, 2.2, 37.04], [-1.5, 2.88, 37.04], [-2.87, 9.79, 37.04], [-0.12, 4.26, 37.04], [-4.25, 8.41, 37.04], [-2.85, 4.26, 37.04], [-1.52, 8.41, 37.04], [-4.23, 11.15, 37.04], [-0.14, 1.52, 37.04], [-4.25, 4.27, 35.37], [-0.11, 0.13, 35.37], [0.57, 4.95, 35.37], [-4.94, 7.72, 35.37], [1.95, 6.33, 35.37], [-6.32, 6.34, 35.37], [-0.78, 6.33, 35.37], [-3.59, 6.34, 35.37], [-6.3, 9.08, 35.37], [1.93, 3.59, 35.37], [-2.18, 6.34, 33.7], [1.96, 2.2, 33.7], [-1.5, 2.88, 33.7], [-2.87, 9.79, 33.7], [-0.12, 4.26, 33.7], [-4.25, 8.41, 33.7], [-2.85, 4.26, 33.7], [-1.52, 8.41, 33.7], [-4.23, 11.15, 33.7], [-0.14, 1.52, 33.7], [-4.25, 4.27, 32.03], [-0.11, 0.13, 32.03], [0.57, 4.95, 32.03], [-4.94, 7.72, 32.03], [1.95, 6.33, 32.03], [-6.32, 6.34, 32.03], [-0.78, 6.33, 32.03], [-3.59, 6.34, 32.03], [-6.3, 9.08, 32.03], [1.93, 3.59, 32.03], [-2.19, 6.35, 30.38], [1.94, 2.21, 30.38], [-1.52, 2.9, 30.36], [-2.88, 9.81, 30.36], [-0.11, 4.24, 30.37], [-4.22, 8.4, 30.38], [-2.86, 4.25, 30.32], [-1.54, 8.44, 30.41], [-4.24, 11.15, 30.31], [-0.14, 1.56, 30.41], [-0.25, 8.51, 28.66], [-0.22, 0.27, 28.67], [0.56, 4.93, 28.71], [-4.9, 7.72, 28.72], [2.05, 6.17, 28.7], [-6.16, 6.24, 28.69], [-0.7, 6.38, 28.83], [-3.52, 6.39, 28.63], [-6.36, 8.97, 28.84], [1.9, 3.54, 28.62], [-1.99, 6.1, 27.15], [-6.05, 10.24, 27.17], [-1.52, 2.85, 27.05], [-2.81, 9.84, 27.03], [-0.35, 4.47, 27.1], [-4.4, 8.65, 27.13], [-2.94, 4.13, 27.12], [-1.64, 8.29, 26.94], [-4.13, 11.25, 27.07], [0.01, 1.69, 27.0]], "largest_force_eV_per_A": 0.071}, "run_times": ["structure search with the learned potential PET-MAD and D3 (210 atoms): 844 s on 16 vCPUs (AMD EPYC).", "r²SCAN+rVV10 potentials and edges of a bulk crystal in our DFT code, 2 runs (5 to 10 atoms): 4 to 6 s each on 16 vCPUs (AMD EPYC).", "HSE06 band edges of a bulk crystal in our DFT code, 2 runs (5 to 10 atoms): 7 to 8 s each on 16 vCPUs (AMD EPYC).", "r²SCAN+rVV10 relaxation of a slab in our DFT code, 5 runs (100 to 210 atoms): 110 to 2,198 s each on 16 vCPUs (Intel Xeon).", "r²SCAN+rVV10 single point of a slab in our DFT code, 5 runs (100 to 210 atoms): 52 to 347 s each on 16 vCPUs (AMD EPYC, Intel Xeon)."]}